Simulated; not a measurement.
{"formula": "VMoN2", "space_group": "P6_3/mmc", "property": "phonon-limited electrical resistivity", "method": {"name": "An attempt at harmonic phonons and their coupling to the electrons by linear response in r²SCAN, without spin–orbit coupling, and then at the Boltzmann equation, whose result our own script scales to the converged plasma energy", "program": "dft", "known_error": "In our tests it gave 0.35 to 1.6 times the measured resistivities of 37 compounds, and typically 0.85 times."}, "notes": ["The remaining notes are on the crystal's structure and ground state.", "r²SCAN can give a metal moments that are too large, or that the real one lacks, and can choose the wrong order."], "caution": "Some of these results are doubtful; see the notes after them.", "values": {"resistivity_300K_microohm_cm": null}, "structure": {"cell": {"a": 2.845, "c": 10.847}, "sites": [["V", "2a", 0, 0, 0], ["Mo", "2b", 0, 0, 0.25], ["N", "4f", "1/3", "2/3", 0.1238]], "relaxed_in": "r²SCAN", "starting_structure": "a guess, made by putting other elements into another crystal's structure, and relaxing or resizing it with learned potentials"}, "ground_state": {"method": "r²SCAN", "program": "dft", "energy_above_hull_meV_per_atom": 38, "magnetic_order": "antiferromagnetic"}, "notes_on_the_results": {"notes": ["No value is given. The ground state has moments, which a run in PBEsol didn't keep, and this calculation is of the crystal without them.", "The run's numbers follow all the same. They may be far off.", "The DFT code relaxed the crystal again in r²SCAN, where its volume is 1.8% smaller. Linear response gave its harmonic phonons and their coupling to the electrons, on a mesh that stands for a supercell 11 Å wide. The electrons' smearing of 0.4 eV, with which the phonons were calculated, can hide a weak charge-density wave. For the sums over the Fermi surface, the phonons and their coupling were interpolated onto a much denser mesh.", "By the Boltzmann equation, phonons give a perfect crystal 37.9 μΩ cm at 300 K, as the inverse of its mean conductivity. It is 32.4 in the plane of a and b, and 57.4 along c.", "Carriers, in r²SCAN: a plasma energy of 5.40 eV, 0.46 states per eV per atom at the Fermi level, and a root mean square speed of 0.47 × 10⁶ m/s. The plasma energy is a root mean square over directions. It is 5.97 in the plane of a and b, and 4.01 along c. The density of states is averaged over much less than 0.1 eV, and a mean over that range differs from it.", "Scattering: λ = 0.93, and λ_tr = 1.17 with each collision counted by how much it turns the current. Half of λ_tr comes from phonons under 18.3 meV. The lifetime, by Drude's formula, is 4.43 fs.", "In μΩ cm, the resistivity is 1207 λ_tr over the square of the plasma energy in eV, times 0.90 for how fully 300 K excites the phonons, and times 0.87 for the rest: the current favours the states that scatter least, and the bands change within kT of the Fermi level. With only the temperature and the phonons' excitation changed, as in Ziman's formula, it rises by 0.396% per K at 300 K, and falls to 5.09 μΩ cm at 77 K, where that formula errs high. Half of the resistivity at 77 K comes from phonons under 14.7 meV.", "The mean free path, weighted by the current, is 2.56 nm. That is so short that a real crystal's resistivity would begin to saturate, below this value. A square wire 8 nm wide along a, the best of three directions at right angles, would have 39.9 μΩ cm, if its walls scatter every electron diffusely. Wires in other directions may differ: in our two tests on cubic metals, they gave up to 7% more in NiAl, and about twice as much in ReO₃.", "By Drude's formula, the resistivity is scaled from the plasma energy on the Fermi surface's mesh to the converged one. The mean free path isn't scaled, and its change with the mesh isn't given. With an eighth of the points on the mesh for the Fermi surface, the resistivity comes out within 1%, and the wire's differs by 1%. The full mesh's density of states is within 3% of the converged one. The phonons' own mesh wasn't refined.", "The remaining notes are on the crystal's structure and ground state.", "In its magnetic order, a distortion shifts atoms by up to 0.01 Å, which is averaged out in the structure that is given."]}, "run_times": {"this_property": ["r²SCAN single point, 2 runs (8 atoms): 4 s (192 k-points) and 9 s (1,620 k-points) on 4 vCPUs (Intel Xeon).", "r²SCAN relaxation (8 atoms, 676 k-points, 6 steps): 11 s on 4 vCPUs (Intel Xeon).", "r²SCAN DFPT electron–phonon coupling with its ground state, Boltzmann resistivity and Eliashberg equations (8 atoms, 864 k-points, 32-point q-mesh, 16,384-point fine k- and q-mesh): 11 min on 60 vCPUs (Intel Xeon).", "Together these used 11 vCPU-hours."]}}